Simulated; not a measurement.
{"formula": "Pb4Ti2Ta2O13", "space_group": "Imm2", "property": "orbital make-up of the electronic states", "method": {"name": "r²SCAN, with Löwdin's projections of the states", "program": "our DFT code", "known_error": "In our tests on 61 crystals, our DFT code and VASP agreed within 0.05 eV on a centre and 1 point on a share nine times in ten, but another choice of orbitals often changes a share by 10 to 60% of itself, and typically moves a centre by 0.1 eV, or by 0.3 for an early metal's d and 0.7 for a metal's p."}, "notes": ["Our DFT code projects the states on free atoms' orbitals, made orthogonal by Löwdin's method, and our own script averages over energy, so counts and shares are approximate.", "A shell's centre is the mean energy of the middle 80% of its filled states, over all its element's atoms, and its marks are the means around their 10% and 90% points. Its count includes its share of the bonds, so a formally empty shell has one too.", "What a shell has below the lowest energy that is counted, as in the 2s bands of N, O and F, is left out, so its count can be short.", "Energies are from the valence-band top, and states are counted down to −12 eV, or −17 for Pb 6s. A shell may have gaps between its marks, so its centre is a mean and needn't be a level. Weight in a distant band can pull a mark far out, and the centre too.", "The shares of the highest filled and the lowest empty state are means over any states that are degenerate with them. Those within 0.3 eV can differ, since a flatter band nearby can outweigh that state.", "The rest of the states lies in shells that aren't named, such as most elements' outer s, or in no orbital, as between the atoms. Most metals' empty p shells aren't projected on, so their neighbours' counts and shares take in part of that weight.", "These states are calculated without spin–orbit coupling, which would split Pb 6p and Ta 5d.", "The remaining notes are on the crystal's structure and ground state.", "The gap in r²SCAN is typically 20 to 30% too narrow, by our tests.", "With spin–orbit coupling a gap in r²SCAN is usually too narrow, so it needn't be nearer the real one than the gap without."], "values": {"filled_shells": {"Pb 6s": {"electrons_per_atom": 1.8, "centre_eV": -5.48, "lower_mark_eV": -7.6, "upper_mark_eV": -0.5}, "Pb 6p": {"electrons_per_atom": 0.9, "centre_eV": -3.05, "lower_mark_eV": -5.4, "upper_mark_eV": -0.9}, "Ti 3d": {"electrons_per_atom": 1.9, "centre_eV": -2.89, "lower_mark_eV": -4.6, "upper_mark_eV": -0.9}, "Ta 5d": {"electrons_per_atom": 2.3, "centre_eV": -3.81, "lower_mark_eV": -5.5, "upper_mark_eV": -1.4}, "O 2p": {"electrons_per_atom": 4.9, "centre_eV": -2.33, "lower_mark_eV": -4.8, "upper_mark_eV": -0.5}}, "shares_within_0.3_eV_of_the_valence_band_top_percent": {"O 2p": 75, "Pb 6s": 15, "Pb 6p": 4, "Ti 3d": 3, "Ta 5d": 2, "the rest": 1}, "shares_within_0.3_eV_of_the_conduction_band_bottom_percent": {"Pb 6p": 66, "O 2p": 11, "Pb 6s": 6, "Ta 5d": 2, "Ti 3d": 1, "the rest": 15}, "shares_of_the_highest_filled_state_percent": {"O 2p": 72, "Pb 6s": 18, "Pb 6p": 4, "Ta 5d": 4, "Ti 3d": 1, "the rest": 1}, "shares_of_the_lowest_empty_state_percent": {"Pb 6p": 68, "O 2p": 9, "Pb 6s": 4, "Ta 5d": 1, "Ti 3d": 1, "the rest": 16}}, "structure": {"cell": {"a": 7.353, "b": 7.42, "c": 10.499}, "sites": [["Pb", "4c", 0.2552, 0, 0], ["Pb", "4d", 0, 0.2626, 0.2409], ["Ti", "4c", 0.2477, 0, 0.5021], ["Ta", "4d", 0, 0.2511, 0.7563], ["O", "2a", 0, 0, 0.1216], ["O", "2a", 0, 0, 0.4526], ["O", "2a", 0, 0, 0.8277], ["O", "2b", 0, 0.5, 0.0769], ["O", "2b", 0, 0.5, 0.6903], ["O", "8e", 0.1887, 0.3112, 0.8845], ["O", "8e", 0.1971, 0.1963, 0.6346]], "relaxed_in": "r²SCAN", "starting_structure": "a guess, made by putting other elements into another crystal's structure, and relaxing or resizing it with learned potentials"}, "ground_state": {"method": "r²SCAN", "program": "our DFT code", "energy_above_hull_meV_per_atom": 0, "magnetic_order": "none"}, "run_times": {"this_property": ["Our DFT code, r²SCAN single point with density of states (21 atoms, 5×5×5 k-mesh, 11×11×11 k-mesh for the density of states): 2.4 min on 16 vCPUs (Intel Xeon)."]}}